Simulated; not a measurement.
{"property": "how strain changes a point defect's energies", "host": "polar Hf0.5Zr0.5O2 with its cations ordered", "formula": "HfZrO4", "defect": "C on a site of O paired with Sc on a site of Hf", "symbol": "C_O–Sc_Hf", "method": "Plane-wave PAW DFT, in a supercell of 144 sites with one k-point away from Γ, Gaussian smearing of 0.01 eV and no symmetry, at 0 K and without vibrations, dispersion or spin–orbit coupling. Each charge starts from its own lowest site, structure and spin, which a search of many sites, rebonded shapes and random moves had found in r²SCAN and HSE06, without strain and with an older build. HSE06 relaxed the atoms to 0.005 eV/Å without strain, and to 0.01 at each strain of the series. DD-r²SCAN and r²SCAN each moved the atoms again, without strain. Each method has its own lattice and elastic constants, and its cutoff's middle is 510 eV in HSE06, 570 eV in DD-r²SCAN and 570 eV in r²SCAN. DD-r²SCAN is a dielectric-dependent global hybrid on r²SCAN, whose 20.5% of exact exchange is the inverse of r²SCAN's optical permittivity. Each relaxed cell was searched for lower electronic states. A strained one starts from the unstrained structure and magnetic order, so another form may come lower under strain. Dipoles come from the stress less the perfect supercell's, averaged over the defect's own symmetry. Charged formation energies have Kumagai and Oba's correction, with r²SCAN's static permittivity and its slope in the strain. Their dipoles take the band edge's own slope, in place of the program's estimated offset.", "known_error": "Against measurements, and as a share of their mean size, HSE06 missed the volumes of 12 dopants in Si, Ge, GaAs and diamond by 20% on average, the pressure shifts of 16 levels in Si, Ge, GaAs and InP by 19%, and the traceless dipoles of 6 defects in Si and diamond by 26%, with every clear sign right. Most of those levels' shifts are largely the band's own. No other host was checked, and so no oxide or nitride.", "definitions": "Strain and stress are positive in tension. The conventional cell's a lies along x and its b in the plane of x and y, and tensors are listed as xx, yy, zz, yz, xz and xy. The elastic dipole is minus the formation energy's slope in the strain, with the atoms' chemical potentials fixed. The relaxation volume is that energy's slope in the pressure, where 1 Å³ is 6.24 meV/GPa. It's the crystal's change of volume at a fixed number of sites. An atom's listed neighbours are only its nearest, and may leave out bonds that are over about a tenth longer. A charged defect's values depend on where its electrons go, and have the Fermi level tied to the valence band's top unless they name the conduction band. Where a strain splits either edge, dipoles and slopes take its mean, while the series takes the highest valence state and the lowest conduction one. Under biaxial strain the crystal is a film on the named plane with a free face, and under uniaxial stress a bar along the named direction with free sides, both by linear elasticity. The values hold only for the printed form and its copies under the host's symmetry. Any form on an unlike site or along an unlike bond wasn't strained, though it can lie close in energy and have slopes of the other sign.", "notes": ["At the charge +1: Another spin lay close in the search, so the spin is uncertain.", "At the charge -3: In the search this pair lay above its separated parts at every Fermi level, so it isn't bound, and would last only while they can't move.", "By the search it can also take the charge +2, +3 and +5, at which it wasn't strained."], "host_crystal": {"space_group": "Pc", "a_b_c_Å": {"HSE06": [5.256, 5.046, 5.072], "DD-r²SCAN": [5.242, 5.034, 5.059], "r²SCAN": [5.265, 5.051, 5.078]}, "β_in_HSE06_degrees": 90.2, "volume_per_atom_Å3": {"HSE06": 11.21, "DD-r²SCAN": 11.13, "r²SCAN": 11.25}, "bulk_modulus_GPa": {"HSE06": 215, "DD-r²SCAN": 227, "r²SCAN": 214}, "elastic_constants_in_HSE06_GPa": {"C11": 370, "C12": 141, "C13": 105, "C22": 415, "C23": 132, "C25": 3, "C33": 406, "C35": 3, "C44": 95, "C46": -2, "C55": 88, "C66": 130}, "band_gap_eV": {"HSE06": 5.63, "DD-r²SCAN": 6.36, "r²SCAN": 4.47}, "gap_under_pressure_meV_per_GPa": {"HSE06": 10.9, "DD-r²SCAN": 13.5, "r²SCAN": 13.0}, "dipole_to_add_per_unit_charge_for_the_conduction_band_in_HSE06_eV": [-0.3, 3.6, 4.3, 0.0, 0.6, 0.0]}, "states": [{"charge": 1, "net_spin_μB": 0, "structure_in_HSE06": {"point_group_within_0.1_Å": "1", "in_words": "One Sc has 6 O at 2.09 to 2.19 Å and 1 C at 2.24 Å, and lies 0.26 Å from a site of Hf, which in the perfect crystal has 7 neighbours at a mean 2.15 Å. One C lies between the sites, with 2 O at 1.42 to 1.51 Å, 1 Zr at 2.16 Å and 1 Sc at 2.24 Å. A site of O, which in the perfect crystal has 3 neighbours at a mean 2.11 Å, is empty, with 1 Hf at 2.23 Å, 1 Sc at 2.28 Å and 1 Zr at 2.34 Å from its middle. The host's other largest moves are O by 0.31 Å.", "nearest_atoms_Å": ["C -0.24 0.61 0.83", "Sc 0.59 -1.27 -0.04", "O 0.79 0.04 1.62", "O -1.47 0.58 1.71", "O 1.68 -2.50 -1.35", "O 1.81 -2.38 1.25", "O -0.87 -2.09 1.25", "Zr 0.16 1.87 2.53", "O 2.16 0.01 -0.81", "O -1.01 -2.00 -1.33", "Hf -2.14 1.74 0.00", "Zr 0.30 1.75 -2.73"]}, "Bader_charges_and_volumes_in_HSE06": "Sc +2.09 e and 8.4 Å³; C -0.04 e and 10.9 Å³; the perfect host's Hf +2.78 e and 9.7 Å³; the perfect host's O -1.38 e and 11.9 Å³; the perfect host's Zr +2.74 e and 9.8 Å³", "elastic_dipole_eV": {"HSE06": [0.8, 7.7, 5.9, 0.4, -2.5, -1.1], "DD-r²SCAN": [1.0, 7.8, 5.9, 0.7, -2.7, -0.9], "r²SCAN": [1.4, 7.9, 5.9, 0.7, -2.5, -0.9]}, "relaxation_volume_Å3": {"HSE06": 3.4, "DD-r²SCAN": 3.3, "r²SCAN": 3.6}, "relaxation_volume_with_the_Fermi_level_at_the_conduction_band_Å3": {"HSE06": 5.1, "DD-r²SCAN": 5.5, "r²SCAN": 5.7}, "slopes_of_the_formation_energy": {"meV_per_%_of_biaxial_strain": {"(0 0 1)": {"HSE06": -51, "DD-r²SCAN": -52, "r²SCAN": -57}}, "meV_per_%_of_strain_under_uniaxial_stress": {"[1 0 0]": {"HSE06": 24, "DD-r²SCAN": 25, "r²SCAN": 21}}}}, {"charge": -1, "net_spin_μB": 0, "structure_in_HSE06": {"point_group_within_0.1_Å": "1", "in_words": "One Sc has 6 O at 2.06 to 2.27 Å and 1 C at 2.20 Å, and lies 0.26 Å from a site of Hf, which in the perfect crystal has 7 neighbours at a mean 2.15 Å. One C has 1 O at 1.50 Å, 1 Zr at 2.15 Å, 1 Sc at 2.20 Å and 1 Hf at 2.20 Å, and lies 0.67 Å from a site of O, which in the perfect crystal has 3 neighbours at a mean 2.11 Å. The host's other largest moves are O by 0.62 Å.", "nearest_atoms_Å": ["Sc -0.59 0.79 0.48", "C 0.59 -0.79 -0.50", "O -0.87 -1.08 -0.33", "O -2.02 1.61 1.71", "O 0.67 1.97 1.70", "O 0.50 2.02 -0.86", "Zr 1.53 0.42 -2.01", "Hf 2.01 -2.20 0.40", "O -2.17 1.58 -0.88", "O -0.10 -0.38 2.37"]}, "Bader_charges_and_volumes_in_HSE06": "Sc +2.08 e and 8.3 Å³; C -1.02 e and 13.0 Å³", "elastic_dipole_eV": {"HSE06": [-0.8, 16.4, 14.4, -0.9, -3.1, -1.5], "DD-r²SCAN": [-1.1, 17.2, 15.1, -0.7, -3.1, -2.1], "r²SCAN": [-0.7, 16.5, 14.6, -0.5, -3.0, -1.8]}, "relaxation_volume_Å3": {"HSE06": 6.9, "DD-r²SCAN": 7.0, "r²SCAN": 7.2}, "relaxation_volume_with_the_Fermi_level_at_the_conduction_band_Å3": {"HSE06": 5.2, "DD-r²SCAN": 4.9, "r²SCAN": 5.1}, "slopes_of_the_formation_energy": {"meV_per_%_of_biaxial_strain": {"(0 0 1)": {"HSE06": -72, "DD-r²SCAN": -70, "r²SCAN": -70}}, "meV_per_%_of_strain_under_uniaxial_stress": {"[1 0 0]": {"HSE06": 79, "DD-r²SCAN": 90, "r²SCAN": 83}}}}, {"charge": -3, "net_spin_μB": 0, "structure_in_HSE06": {"point_group_within_0.1_Å": "1", "in_words": "One C has 2 Zr at 2.07 to 2.10 Å, 1 Hf at 2.08 Å and 1 Sc at 2.15 Å, and lies on a site of O, which in the perfect crystal has 4 neighbours at a mean 2.19 Å. One Sc has 1 C at 2.15 Å, 5 O at 2.15 to 2.22 Å and 1 O at 2.39 Å, and lies on a site of Hf, which in the perfect crystal has 7 neighbours at a mean 2.15 Å.", "nearest_atoms_Å": ["C 0.57 0.68 0.61", "Sc -0.58 -0.67 -0.61", "Zr 1.60 -0.65 1.82", "Hf 1.94 1.57 -0.66", "Zr -0.92 1.57 1.79", "O -2.14 0.23 0.57", "O -1.56 -2.42 -1.43", "O -0.07 -1.83 1.14", "O 1.09 -1.80 -1.53", "O 0.46 0.66 -2.05", "O -2.25 0.35 -2.00"]}, "Bader_charges_and_volumes_in_HSE06": "C -1.86 e and 14.2 Å³; Sc +2.09 e and 8.5 Å³", "elastic_dipole_eV": {"HSE06": [6.2, 19.9, 19.0, 0.2, -1.1, 2.0], "DD-r²SCAN": [7.1, 21.1, 20.4, 0.2, -1.4, 2.2], "r²SCAN": [6.4, 19.7, 19.4, 0.2, -1.4, 2.1]}, "relaxation_volume_Å3": {"HSE06": 10.7, "DD-r²SCAN": 11.2, "r²SCAN": 11.1}, "relaxation_volume_with_the_Fermi_level_at_the_conduction_band_Å3": {"HSE06": 5.5, "DD-r²SCAN": 4.7, "r²SCAN": 4.8}, "slopes_of_the_formation_energy": {"meV_per_%_of_biaxial_strain": {"(0 0 1)": {"HSE06": -149, "DD-r²SCAN": -160, "r²SCAN": -144}}, "meV_per_%_of_strain_under_uniaxial_stress": {"[1 0 0]": {"HSE06": 27, "DD-r²SCAN": 28, "r²SCAN": 29}}}}], "levels": [{"transition": "(+1/-1)", "notes": ["These charges' lowest forms are different centres, on unlike sites, along unlike axes or with their parts exchanged. So this level and its shifts hold only if the defect can move from one to the other."], "above_the_valence_band_eV": {"HSE06": 3.26, "DD-r²SCAN": 3.61, "r²SCAN": 2.42}, "growth_of_its_distance_from_the_valence_band_meV_per_GPa": {"HSE06": 11, "DD-r²SCAN": 12, "r²SCAN": 11}, "growth_of_its_distance_from_the_conduction_band_meV_per_GPa": {"HSE06": 0, "DD-r²SCAN": 2, "r²SCAN": 2}}, {"transition": "(-1/-3)", "notes": ["These charges' lowest forms are different centres, on unlike sites, along unlike axes or with their parts exchanged. So this level and its shifts hold only if the defect can move from one to the other."], "above_the_valence_band_eV": {"HSE06": 3.48, "DD-r²SCAN": 3.83, "r²SCAN": 2.62}, "growth_of_its_distance_from_the_valence_band_meV_per_GPa": {"HSE06": 12, "DD-r²SCAN": 13, "r²SCAN": 12}, "growth_of_its_distance_from_the_conduction_band_meV_per_GPa": {"HSE06": -1, "DD-r²SCAN": 0, "r²SCAN": 1}}], "agreement_of_the_methods": "Each of the defect's volumes and slopes has 3 methods. Of the 14 that aren't close to zero, they agree on every sign, and their range is a median 8% of the largest size. They agree on the order of the charges' volumes.", "series_in_HSE06": {"hydrostatic_pressure": {"volume_change_%": [-1.5, 0.0, 1.5], "pressure_GPa": [3.38, 0.0, -3.06], "band_gap_eV": [5.668, 5.627, 5.598], "charge_+1": {"change_in_formation_energy_meV": [64, 0, -71], "the_same_at_the_conduction_band_meV": [105, 0, -100], "mean_distance_from_Sc_to_its_6_nearest_O_Å": [2.121, 2.131, 2.142], "mean_distance_from_C_to_its_2_nearest_O_Å": [1.468, 1.469, 1.469]}, "charge_-1": {"change_in_formation_energy_meV": [135, 0, -139], "mean_distance_from_Sc_to_its_6_nearest_O_Å": [2.135, 2.145, 2.155], "mean_distance_from_C_to_its_1_nearest_O_Å": [1.502, 1.498, 1.494]}, "charge_-3": {"change_in_formation_energy_meV": [228, 0, -210], "mean_distance_from_C_to_its_2_nearest_Zr_Å": [2.075, 2.084, 2.094], "mean_distance_from_Sc_to_its_1_nearest_C_Å": [2.144, 2.152, 2.159]}, "(+1/-1)_between_different_centres_above_the_valence_band_eV": [3.297, 3.261, 3.227], "(-1/-3)_between_different_centres_above_the_valence_band_eV": [3.529, 3.483, 3.447]}, "biaxial_strain_on_(0 0 1)": {"strain_%": [-2.0, -1.0, 0.0, 1.0, 2.0], "stress_GPa": [-10.21, -4.89, 0.0, 4.36, 8.01], "volume_change_per_unit_strain": 1.42, "band_gap_eV": [5.648, 5.638, 5.627, 5.625, 5.643], "rise_of_the_valence_top_beyond_its_mean_slope_meV": [0, -1, 0, -4, -19], "charge_+1": {"change_in_formation_energy_meV": [66, 42, 0, -61, -137], "the_same_at_the_conduction_band_meV": [87, 53, 0, -62, -120], "mean_distance_from_Sc_to_its_6_nearest_O_Å": [2.112, 2.121, 2.131, 2.142, 2.153], "mean_distance_from_C_to_its_2_nearest_O_Å": [1.462, 1.466, 1.469, 1.472, 1.474]}, "charge_-1": {"change_in_formation_energy_meV": [78, 57, 0, -81, -173], "mean_distance_from_Sc_to_its_6_nearest_O_Å": [2.132, 2.138, 2.145, 2.152, 2.16], "mean_distance_from_C_to_its_1_nearest_O_Å": [1.508, 1.503, 1.498, 1.492, 1.488]}, "charge_-3": {"change_in_formation_energy_meV": [280, 150, 0, -149, -278], "mean_distance_from_C_to_its_2_nearest_Zr_Å": [2.067, 2.075, 2.084, 2.094, 2.105], "mean_distance_from_Sc_to_its_1_nearest_C_Å": [2.136, 2.144, 2.152, 2.16, 2.168]}, "(+1/-1)_between_different_centres_above_the_valence_band_eV": [3.267, 3.269, 3.261, 3.251, 3.243], "(-1/-3)_between_different_centres_above_the_valence_band_eV": [3.584, 3.529, 3.483, 3.449, 3.43]}, "uniaxial_stress_along_[1 0 0]": {"strain_%": [-1.0, 0.0, 1.0], "stress_GPa": [-3.24, 0.0, 2.98], "volume_change_per_unit_strain": 0.55, "band_gap_eV": [5.607, 5.627, 5.648], "charge_+1": {"change_in_formation_energy_meV": [-25, 0, 22], "the_same_at_the_conduction_band_meV": [-45, 0, 44], "mean_distance_from_Sc_to_its_6_nearest_O_Å": [2.127, 2.131, 2.136], "mean_distance_from_C_to_its_2_nearest_O_Å": [1.466, 1.469, 1.472]}, "charge_-1": {"change_in_formation_energy_meV": [-89, 0, 73], "mean_distance_from_Sc_to_its_6_nearest_O_Å": [2.142, 2.145, 2.148], "mean_distance_from_C_to_its_1_nearest_O_Å": [1.501, 1.498, 1.494]}, "charge_-3": {"change_in_formation_energy_meV": [-29, 0, 24], "mean_distance_from_C_to_its_2_nearest_Zr_Å": [2.079, 2.084, 2.09], "mean_distance_from_Sc_to_its_1_nearest_C_Å": [2.15, 2.152, 2.154]}, "(+1/-1)_between_different_centres_above_the_valence_band_eV": [3.229, 3.261, 3.286], "(-1/-3)_between_different_centres_above_the_valence_band_eV": [3.513, 3.483, 3.458]}}, "run_times": ["HSE06 relaxation and search for lower states of the perfect supercell, in the DFT code (144 atoms): 38 s on one H100.", "HSE06 relaxation and search for lower states, in the DFT code, 3 runs (144 atoms): 41 to 46 s each on one H100.", "HSE06 relaxations and searches for lower states under strain of the perfect supercell, in the DFT code, 2 runs (144 atoms): 71 to 140 s each on one H200.", "HSE06 relaxations and searches for lower states under strain of the perfect supercell, in the DFT code (144 atoms): 72 s on one H100.", "HSE06 relaxations and searches for lower states under strain, in the DFT code, 3 runs (144 atoms): 290 to 348 s each on one H100.", "DD-r²SCAN relaxation and search for lower states of the perfect supercell, in the DFT code (144 atoms): 51 s on one H100.", "DD-r²SCAN relaxation and search for lower states, in the DFT code, 3 runs (144 atoms): 52 to 57 s each on one H100.", "r²SCAN relaxation and search for lower states of the perfect supercell, in the DFT code (144 atoms): 185 s on 8 vCPUs (AMD EPYC).", "r²SCAN relaxation and search for lower states, in the DFT code, 3 runs (144 atoms): 373 to 427 s each on 8 vCPUs (AMD EPYC 9755)."]}